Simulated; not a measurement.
{"series": "Paramagnetic pairs with P on a site of Si in zircon, ZrSiO₄, at the charge -1", "what_changes": "its partner (a small v is a vacancy)", "about": "These values are gathered from the members' own records, and the series may have further members that aren't given here. A pair of members is compared in the methods that have both. The methods disagree on it if two put it in opposite orders, each by more than any stated margin, and it's otherwise too close to tell if one is within that margin. Signs are counted likewise. A percentage is null where the mean size is within the margin. Agreement between methods doesn't show that they're right.", "quantities": [{"quantity": "the principal hyperfine coupling of ¹⁷O, for the shell and along the axis where it's largest in HSE06, in MHz", "methods_and_checks": ["These are calculated by DFT in VASP, in HSE06, a dielectric-dependent PBE0, r²SCAN and PBEsol, all at HSE06's static structure, with no spin–orbit coupling. Even in the hybrids, a small isotropic part can be off by tens of per cent or more for that reason, as each record's tests on radicals show. Each cell has one k-point. For the same spin density a coupling goes as 1/S. Against measured couplings, HSE06's median error in size was 7% for nuclei other than transition-metal guests' own, which passed our check, and 39% for those, which missed it: d³ and d⁵ ions were too small, and the d⁷ and d⁸ ions of Co, Ni and Cu too large."], "members": [{"member": "Al_Si, S = 1/2", "note": "a small coupling of Zr is rough; the PAW file's error in its metal's a is large; never the lowest charge", "HSE06": 8.54, "DD-PBE0": 8.34, "r²SCAN": 3.73, "PBEsol": 6.21}, {"member": "F_O, S = 1/2", "note": "a small coupling of Zr is rough; the PAW file's error in its metal's a is large; never the lowest charge", "HSE06": -26.3, "DD-PBE0": -26.2, "r²SCAN": -30.9, "PBEsol": -31.4}, {"member": "H_i, S = 1/2", "note": "a small coupling of Zr is rough; the PAW file's error in its metal's a is large; never the lowest charge", "HSE06": 8.04, "DD-PBE0": 7.84, "r²SCAN": 3.41, "PBEsol": 6.17}, {"member": "La_Zr, S = 1/2", "note": "a small coupling of Zr is rough; the PAW file's error in its metal's a is large; never the lowest charge", "HSE06": 8.65, "DD-PBE0": 8.43, "PBEsol": 6.7}, {"member": "N_O, S = 1/2", "note": "a small coupling of Zr is rough; the PAW file's error in its metal's a is large; never the lowest charge", "HSE06": 8.45, "DD-PBE0": 8.25, "r²SCAN": 3.61, "PBEsol": 6.06}, {"member": "Y_Zr, S = 1/2", "note": "a small coupling of Zr is rough; the PAW file's error in its metal's a is large; never the lowest charge", "HSE06": 8.54, "DD-PBE0": 8.34, "r²SCAN": 3.62, "PBEsol": 6.13}], "agreement": {"margin": 1.0, "all methods": {"on_each_member's_sign": {"agree": 6, "disagree": 0}, "on_each_pair's_order": {"agree": 5, "disagree": 0, "too_close_to_tell": 10}}, "DD-PBE0 against HSE06": {"on_each_member's_sign": {"agree": 6, "disagree": 0}, "on_each_pair's_order": {"agree": 5, "disagree": 0, "too_close_to_tell": 10}, "mean_difference": -0.153, "mean_absolute_difference_as_percent_of_the_mean_size": 1.6, "mean_absolute_difference_in_changes_between_members_as_percent_of_their_mean_size": 0.9}, "PBEsol against HSE06": {"on_each_member's_sign": {"agree": 6, "disagree": 0}, "on_each_pair's_order": {"agree": 5, "disagree": 0, "too_close_to_tell": 10}, "mean_difference": -2.67, "mean_absolute_difference_as_percent_of_the_mean_size": 23.4, "mean_absolute_difference_in_changes_between_members_as_percent_of_their_mean_size": 10.0}, "r²SCAN against HSE06": {"on_each_member's_sign": {"agree": 5, "disagree": 0}, "on_each_pair's_order": {"agree": 4, "disagree": 0, "too_close_to_tell": 6}, "mean_difference": -4.76, "mean_absolute_difference_as_percent_of_the_mean_size": 39.8, "mean_absolute_difference_in_changes_between_members_as_percent_of_their_mean_size": 1.2}}}, {"quantity": "the principal hyperfine coupling of ²⁹Si, for the shell and along the axis where it's largest in HSE06, in MHz", "methods_and_checks": ["These are calculated by DFT in VASP, in HSE06, a dielectric-dependent PBE0, r²SCAN and PBEsol, all at HSE06's static structure, with no spin–orbit coupling. Even in the hybrids, a small isotropic part can be off by tens of per cent or more for that reason, as each record's tests on radicals show. Each cell has one k-point. For the same spin density a coupling goes as 1/S. Against measured couplings, HSE06's median error in size was 7% for nuclei other than transition-metal guests' own, which passed our check, and 39% for those, which missed it: d³ and d⁵ ions were too small, and the d⁷ and d⁸ ions of Co, Ni and Cu too large."], "members": [{"member": "Al_Si, S = 1/2", "note": "a small coupling of Zr is rough; the PAW file's error in its metal's a is large; never the lowest charge", "HSE06": -1.35, "DD-PBE0": -1.27, "r²SCAN": -2.07, "PBEsol": -1.79}, {"member": "F_O, S = 1/2", "note": "a small coupling of Zr is rough; the PAW file's error in its metal's a is large; never the lowest charge", "HSE06": -11.3, "DD-PBE0": -11.3, "r²SCAN": -11.2, "PBEsol": -10.9}, {"member": "H_i, S = 1/2", "note": "a small coupling of Zr is rough; the PAW file's error in its metal's a is large; never the lowest charge", "HSE06": -1.51, "DD-PBE0": -1.48, "r²SCAN": -1.52, "PBEsol": -1.28}, {"member": "La_Zr, S = 1/2", "note": "a small coupling of Zr is rough; the PAW file's error in its metal's a is large; never the lowest charge", "HSE06": -1.4, "DD-PBE0": -1.33, "PBEsol": -1.49}, {"member": "N_O, S = 1/2", "note": "a small coupling of Zr is rough; the PAW file's error in its metal's a is large; never the lowest charge", "HSE06": -1.26, "DD-PBE0": -1.19, "r²SCAN": -1.9, "PBEsol": -1.42}, {"member": "Y_Zr, S = 1/2", "note": "a small coupling of Zr is rough; the PAW file's error in its metal's a is large; never the lowest charge", "HSE06": -1.29, "DD-PBE0": -1.22, "r²SCAN": -1.84, "PBEsol": -1.35}], "agreement": {"margin": 1.0, "all methods": {"on_each_member's_sign": {"agree": 6, "disagree": 0}, "on_each_pair's_order": {"agree": 5, "disagree": 0, "too_close_to_tell": 10}}, "DD-PBE0 against HSE06": {"on_each_member's_sign": {"agree": 6, "disagree": 0}, "on_each_pair's_order": {"agree": 5, "disagree": 0, "too_close_to_tell": 10}, "mean_difference": 0.0533, "mean_absolute_difference_as_percent_of_the_mean_size": 1.8, "mean_absolute_difference_in_changes_between_members_as_percent_of_their_mean_size": 1.0}, "PBEsol against HSE06": {"on_each_member's_sign": {"agree": 6, "disagree": 0}, "on_each_pair's_order": {"agree": 5, "disagree": 0, "too_close_to_tell": 10}, "mean_difference": -0.02, "mean_absolute_difference_as_percent_of_the_mean_size": 7.6, "mean_absolute_difference_in_changes_between_members_as_percent_of_their_mean_size": 10.6}, "r²SCAN against HSE06": {"on_each_member's_sign": {"agree": 5, "disagree": 0}, "on_each_pair's_order": {"agree": 4, "disagree": 0, "too_close_to_tell": 6}, "mean_difference": -0.364, "mean_absolute_difference_as_percent_of_the_mean_size": 12.1, "mean_absolute_difference_in_changes_between_members_as_percent_of_their_mean_size": 11.2}}}, {"quantity": "the principal hyperfine coupling of ⁹¹Zr, for the shell and along the axis where it's largest in HSE06, in MHz", "methods_and_checks": ["These are calculated by DFT in VASP, in HSE06, a dielectric-dependent PBE0, r²SCAN and PBEsol, all at HSE06's static structure, with no spin–orbit coupling. Even in the hybrids, a small isotropic part can be off by tens of per cent or more for that reason, as each record's tests on radicals show. Each cell has one k-point. For the same spin density a coupling goes as 1/S. Against measured couplings, HSE06's median error in size was 7% for nuclei other than transition-metal guests' own, which passed our check, and 39% for those, which missed it: d³ and d⁵ ions were too small, and the d⁷ and d⁸ ions of Co, Ni and Cu too large."], "members": [{"member": "Al_Si, S = 1/2", "note": "a small coupling of Zr is rough; the PAW file's error in its metal's a is large; never the lowest charge", "HSE06": 217.0, "DD-PBE0": 237.0, "r²SCAN": 201.0, "PBEsol": 126.0}, {"member": "F_O, S = 1/2", "note": "a small coupling of Zr is rough; the PAW file's error in its metal's a is large; never the lowest charge", "HSE06": 86.5, "DD-PBE0": 98.8, "r²SCAN": 79.3, "PBEsol": 62.2}, {"member": "H_i, S = 1/2", "note": "a small coupling of Zr is rough; the PAW file's error in its metal's a is large; never the lowest charge", "HSE06": 216.0, "DD-PBE0": 235.0, "r²SCAN": 205.0, "PBEsol": 125.0}, {"member": "La_Zr, S = 1/2", "note": "a small coupling of Zr is rough; the PAW file's error in its metal's a is large; never the lowest charge", "HSE06": 218.0, "DD-PBE0": 237.0, "PBEsol": 128.0}, {"member": "N_O, S = 1/2", "note": "a small coupling of Zr is rough; the PAW file's error in its metal's a is large; never the lowest charge", "HSE06": 218.0, "DD-PBE0": 235.0, "r²SCAN": 199.0, "PBEsol": 121.0}, {"member": "Y_Zr, S = 1/2", "note": "a small coupling of Zr is rough; the PAW file's error in its metal's a is large; never the lowest charge", "HSE06": 221.0, "DD-PBE0": 240.0, "r²SCAN": 201.0, "PBEsol": 117.0}], "agreement": {"margin": 1.0, "all methods": {"on_each_member's_sign": {"agree": 6, "disagree": 0}, "on_each_pair's_order": {"agree": 6, "disagree": 6, "too_close_to_tell": 3}}, "DD-PBE0 against HSE06": {"on_each_member's_sign": {"agree": 6, "disagree": 0}, "on_each_pair's_order": {"agree": 10, "disagree": 0, "too_close_to_tell": 5}, "mean_difference": 17.7, "mean_absolute_difference_as_percent_of_the_mean_size": 9.0, "mean_absolute_difference_in_changes_between_members_as_percent_of_their_mean_size": 6.5}, "PBEsol against HSE06": {"on_each_member's_sign": {"agree": 6, "disagree": 0}, "on_each_pair's_order": {"agree": 6, "disagree": 5, "too_close_to_tell": 4}, "mean_difference": -82.9, "mean_absolute_difference_as_percent_of_the_mean_size": 42.3, "mean_absolute_difference_in_changes_between_members_as_percent_of_their_mean_size": 61.7}, "r²SCAN against HSE06": {"on_each_member's_sign": {"agree": 5, "disagree": 0}, "on_each_pair's_order": {"agree": 5, "disagree": 2, "too_close_to_tell": 3}, "mean_difference": -14.6, "mean_absolute_difference_as_percent_of_the_mean_size": 7.6, "mean_absolute_difference_in_changes_between_members_as_percent_of_their_mean_size": 12.4}}}]}